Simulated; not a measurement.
{"series": "Paramagnetic pairs with Zn on a site of Si in silicon, at the charge -1", "what_changes": "its partner (a small v is a vacancy)", "about": "These values are gathered from the members' own records, and the series may have further members that aren't given here. A pair of members is compared in the methods that have both. The methods disagree on it if two put it in opposite orders, each by more than any stated margin, and it's otherwise too close to tell if one is within that margin. Signs are counted likewise. A percentage is null where the mean size is within the margin. Agreement between methods doesn't show that they're right.", "quantities": [{"quantity": "the principal hyperfine coupling of ²⁹Si, for the shell and along the axis where it's largest in HSE06, in MHz", "methods_and_checks": ["These are calculated by DFT in VASP, in HSE06, a dielectric-dependent PBE0, r²SCAN and PBEsol, all at HSE06's static structure, with no spin–orbit coupling. Even in the hybrids, a small isotropic part can be off by tens of per cent or more for that reason, as each record's tests on radicals show. Each cell has one k-point. For the same spin density a coupling goes as 1/S. Against measured couplings, HSE06's median error in size was 7% for nuclei other than transition-metal guests' own, which passed our check, and 39% for those, which missed it: d³ and d⁵ ions were too small, and the d⁷ and d⁸ ions of Co, Ni and Cu too large."], "members": [{"member": "C_Si, S = 1/2", "note": "its own record has a further note. The energy changes little in HSE06 as the spin is shared otherwise among its atoms, so a real centre may share it otherwise, or show an average.", "HSE06": -246.0, "DD-PBE0": -205.0, "r²SCAN": -232.0, "PBEsol": -170.0}, {"member": "C_i, S = 1/2", "note": "perhaps not the lowest state", "HSE06": -66.5, "DD-PBE0": -67.6, "r²SCAN": -65.7, "PBEsol": -68.1}, {"member": "Co_i, S = 1", "HSE06": -22.3, "DD-PBE0": -35.4, "r²SCAN": -33.0, "PBEsol": -43.7}, {"member": "Cr_i, S = 5/2", "HSE06": 11.2, "DD-PBE0": 10.3, "r²SCAN": 10.7, "PBEsol": 7.9}, {"member": "Fe_i, S = 3/2", "HSE06": -14.1, "DD-PBE0": -18.8, "r²SCAN": -19.7, "PBEsol": -21.0}, {"member": "Ge_Si, S = 1/2", "HSE06": -27.1, "DD-PBE0": -24.5, "r²SCAN": -29.1}, {"member": "Ni_i, S = 1/2", "note": "the PAW file's error in its metal's a is large", "HSE06": -62.1, "DD-PBE0": -65.1, "r²SCAN": -73.7, "PBEsol": -55.7}, {"member": "O_i, S = 1/2", "note": "In PBEsol this coupling differs between the one k-point and a mesh by 12% of the larger.", "HSE06": -330.0, "DD-PBE0": -282.0, "r²SCAN": -316.0, "PBEsol": -224.0}, {"member": "Pt_Si, S = 1/2", "note": "its one k-point may be rough; its own record has a further note; the PAW file's error in its metal's a is large. The energy changes little in HSE06 as the spin is shared otherwise among its atoms, so a real centre may share it otherwise, or show an average. In PBEsol this coupling differs between the one k-point and a mesh by 60% of the larger.", "HSE06": -111.0, "DD-PBE0": -91.7, "r²SCAN": -100.0, "PBEsol": -33.5}, {"member": "Sn_Si, S = 1/2", "note": "In PBEsol this coupling differs between the one k-point and a mesh by 15% of the larger.", "HSE06": -27.1, "DD-PBE0": -25.4, "r²SCAN": -29.7, "PBEsol": -23.9}, {"member": "Zn_Si, S = 1/2", "note": "its spin is spread widely. In PBEsol this coupling differs between the one k-point and a mesh by 15% of the larger.", "HSE06": -63.7, "DD-PBE0": -53.9, "r²SCAN": -58.4, "PBEsol": -47.5}, {"member": "v_Si, S = 1/2", "note": "In PBEsol this coupling differs between the one k-point and a mesh by 19% of the larger.", "HSE06": -292.0, "DD-PBE0": -263.0, "r²SCAN": -288.0, "PBEsol": -214.0}]}]}